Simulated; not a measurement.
{"series": "Adsorption of compounds of Zr on a free monolayer of WS₂", "what_changes": "the ligands", "about": "These values are gathered from the members' own records, and the series may have further members that aren't given here. A pair of members is compared in the methods that have both. The methods disagree on it if two put it in opposite orders, each by more than any stated margin, and it's otherwise too close to tell if one is within that margin. Signs are counted likewise. A percentage is null where the mean size is within the margin. Agreement between methods doesn't show that they're right.", "quantities": [{"quantity": "adsorption energy, in eV", "methods_and_checks": ["Plane-wave PAW DFT, with one adsorbate in a periodic slab's cell. A learned potential proposed the poses, r²SCAN+rVV10 relaxed the best, and the other functionals took its lowest structure, which they relaxed again on metals and left as it was elsewhere, so another form may be lower in them. Each value is for the lowest structure found in which the adsorbate stays whole, counted from the clean slab and the free adsorbate, and is negative for binding. A member that reacted in every start, or in effect in its lowest structure, is missing. Reactions weren't searched for and no barrier was calculated, so a member with no remark on a lower product may be only metastable too. Members can also differ in their cell, as each one's coverage shows, and unlike surfaces in their slab's thickness and in how fully they're ended."], "members": [{"member": "ZrCl4", "note": "0.7 per nm²; no bond to the surface; its class is unchecked against measurements", "r²SCAN+rVV10": -0.44, "rev-vdW-DF2": -0.42, "RPBE-D3": -0.52, "HSE06-D3": -0.81, "ωB97M-V": -0.55}, {"member": "Zr(NMe2)4", "note": "0.7 per nm²; Zr partly bonded to the surface's S at 3.42 Å; its class is unchecked against measurements", "r²SCAN+rVV10": -0.8, "rev-vdW-DF2": -0.73, "RPBE-D3": -0.86, "HSE06-D3": -1.23, "ωB97M-V": -0.94}, {"member": "ZrCp(NMe2)3", "note": "0.7 per nm²; no bond to the surface; its class is unchecked against measurements", "r²SCAN+rVV10": -0.75, "rev-vdW-DF2": -0.71, "RPBE-D3": -0.87, "HSE06-D3": -1.13, "ωB97M-V": -0.92}, {"member": "Zr(NEtMe)4", "note": "0.7 per nm²; no bond to the surface; its class is unchecked against measurements. ", "r²SCAN+rVV10": -0.87, "rev-vdW-DF2": -0.83, "RPBE-D3": -1.01, "HSE06-D3": -1.29, "ωB97M-V": -1.04}], "agreement": {"margin": 0.05, "all methods": {"on_each_member's_sign": {"agree": 4, "disagree": 0}, "on_each_pair's_order": {"agree": 5, "disagree": 0, "too_close_to_tell": 1}}, "rev-vdW-DF2 against r²SCAN+rVV10": {"on_each_member's_sign": {"agree": 4, "disagree": 0}, "on_each_pair's_order": {"agree": 5, "disagree": 0, "too_close_to_tell": 1}, "mean_difference": 0.0425, "mean_absolute_difference_as_percent_of_the_mean_size": 5.9, "mean_absolute_difference_in_changes_between_members_as_percent_of_their_mean_size": 11.2}, "RPBE-D3 against r²SCAN+rVV10": {"on_each_member's_sign": {"agree": 4, "disagree": 0}, "on_each_pair's_order": {"agree": 5, "disagree": 0, "too_close_to_tell": 1}, "mean_difference": -0.1, "mean_absolute_difference_as_percent_of_the_mean_size": 14.0, "mean_absolute_difference_in_changes_between_members_as_percent_of_their_mean_size": 20.9}, "HSE06-D3 against r²SCAN+rVV10": {"on_each_member's_sign": {"agree": 4, "disagree": 0}, "on_each_pair's_order": {"agree": 5, "disagree": 0, "too_close_to_tell": 1}, "mean_difference": -0.4, "mean_absolute_difference_as_percent_of_the_mean_size": 55.9, "mean_absolute_difference_in_changes_between_members_as_percent_of_their_mean_size": 16.4}, "ωB97M-V against r²SCAN+rVV10": {"on_each_member's_sign": {"agree": 4, "disagree": 0}, "on_each_pair's_order": {"agree": 5, "disagree": 0, "too_close_to_tell": 1}, "mean_difference": -0.148, "mean_absolute_difference_as_percent_of_the_mean_size": 20.6, "mean_absolute_difference_in_changes_between_members_as_percent_of_their_mean_size": 15.7}}}]}